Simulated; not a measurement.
{"series": "Selective deposition: MoO₂Cl₂ [dichlorodioxomolybdenum] on a layer of IMe [1,3-dimethylimidazol-2-ylidene] on each surface", "what_changes": "the surface", "about": "These values are gathered from the members' own records, and the series may have further members that aren't given here. A pair of members is compared in the methods that have both. The methods disagree on it if two put it in opposite orders, each by more than any stated margin, and it's otherwise too close to tell if one is within that margin. Signs are counted likewise. A percentage is null where the mean size is within the margin. Agreement between methods doesn't show that they're right.", "quantities": [{"quantity": "the whole precursor's adsorption energy on the full layer, in eV", "methods_and_checks": ["Plane-wave PAW DFT on slabs in the DFT code. Learned potentials proposed the structures, r²SCAN+rVV10 converged them, and any other method is a single point on those. Energies have no zero-point terms. Each member has the fastest of its searched reactions, by transition-state theory at 250 °C and 10 Pa, so the sort can change along the series. A product can fall back until its by-product leaves, or until a further step uses it up, which is assumed to take a second. An H atom that splits off an arriving molecule on a metal is assumed not to return. The layer is one packing in a small periodic cell, on an ideal slab, and a missing molecule repeats in every cell. A real layer has a range of gaps, and boundaries and dirt, and can spread aside to make room. A co-reactant can also change it, as by hydrolysing a silane's remaining ligands. So these numbers don't say whether a real film grows. No barrier in a layer has been checked against a measurement. Forty cases on layers were searched again, from another seed and with twice the effort. In r²SCAN+rVV10, 76 bound states moved by 0.06 eV on average (5% of the binding), and three were lower by 0.2 to 0.9 eV. 126 reactions' tops moved by 0.15 eV (13% of their mean distance from the gas's level): 12 were lower by 0.2 to 1.3 eV, and 14 higher by 0.2 to 1.0. So the fastest rate at 250 °C moved over a hundredfold on 17 of 75 faces. Both searches share their potentials and their rules for sites, and can miss the same path. These are calculated steps on ideal slabs, and no forecast of whether or where a film grows, even where the methods agree. A rule that we built on such steps called 22 of 50 published cases of selective deposition rightly (44%), where always saying “no selectivity” gets 25."], "members": [{"member": "amorphous SiO₂ with 4.1 OH per nm²", "r²SCAN+rVV10": -1.49, "rev-vdW-DF2": -1.26, "optB88-vdW": -1.42, "HSE06-D3(BJ)": -1.56, "ωB97M-V": -1.52}, {"member": "bare Mo(110)", "r²SCAN+rVV10": -1.79, "rev-vdW-DF2": -1.46, "optB88-vdW": -1.53}, {"member": "bare TiN(100)", "r²SCAN+rVV10": -3.72, "rev-vdW-DF2": -2.96, "optB88-vdW": -3.22}], "agreement": {"margin": 0.1, "all methods": {"on_each_member's_sign": {"agree": 3, "disagree": 0}, "on_each_pair's_order": {"agree": 3, "disagree": 0}}, "rev-vdW-DF2 against r²SCAN+rVV10": {"on_each_member's_sign": {"agree": 3, "disagree": 0}, "on_each_pair's_order": {"agree": 3, "disagree": 0}, "mean_difference": 0.44, "mean_absolute_difference_as_percent_of_the_mean_size": 18.9, "mean_absolute_difference_in_changes_between_members_as_percent_of_their_mean_size": 23.8}, "optB88-vdW against r²SCAN+rVV10": {"on_each_member's_sign": {"agree": 3, "disagree": 0}, "on_each_pair's_order": {"agree": 3, "disagree": 0}, "mean_difference": 0.277, "mean_absolute_difference_as_percent_of_the_mean_size": 11.9, "mean_absolute_difference_in_changes_between_members_as_percent_of_their_mean_size": 19.3}}}, {"quantity": "the energy of the fastest reaction's top on the full layer, from the reactants, in eV", "methods_and_checks": ["Plane-wave PAW DFT on slabs in the DFT code. Learned potentials proposed the structures, r²SCAN+rVV10 converged them, and any other method is a single point on those. Energies have no zero-point terms. Each member has the fastest of its searched reactions, by transition-state theory at 250 °C and 10 Pa, so the sort can change along the series. A product can fall back until its by-product leaves, or until a further step uses it up, which is assumed to take a second. An H atom that splits off an arriving molecule on a metal is assumed not to return. The layer is one packing in a small periodic cell, on an ideal slab, and a missing molecule repeats in every cell. A real layer has a range of gaps, and boundaries and dirt, and can spread aside to make room. A co-reactant can also change it, as by hydrolysing a silane's remaining ligands. So these numbers don't say whether a real film grows. No barrier in a layer has been checked against a measurement. Forty cases on layers were searched again, from another seed and with twice the effort. In r²SCAN+rVV10, 76 bound states moved by 0.06 eV on average (5% of the binding), and three were lower by 0.2 to 0.9 eV. 126 reactions' tops moved by 0.15 eV (13% of their mean distance from the gas's level): 12 were lower by 0.2 to 1.3 eV, and 14 higher by 0.2 to 1.0. So the fastest rate at 250 °C moved over a hundredfold on 17 of 75 faces. Both searches share their potentials and their rules for sites, and can miss the same path. These are calculated steps on ideal slabs, and no forecast of whether or where a film grows, even where the methods agree. A rule that we built on such steps called 22 of 50 published cases of selective deposition rightly (44%), where always saying “no selectivity” gets 25."], "members": [{"member": "amorphous SiO₂ with 4.1 OH per nm²", "note": "O–H* + MoO₂Cl₂ → O–MoO₂Cl* + HCl. Somewhere on its path other bonds changed too, or an inhibitor was pushed up.", "r²SCAN+rVV10": -0.23, "rev-vdW-DF2": -0.04, "optB88-vdW": -0.28, "HSE06-D3(BJ)": -0.28, "ωB97M-V": -0.18}, {"member": "bare Mo(110)", "note": "MoO₂Cl₂ → MoO₂Cl* + Cl*. Somewhere on its path inhibitors have moved across the face, with no barrier calculated for that.", "r²SCAN+rVV10": -1.63, "rev-vdW-DF2": -1.3, "optB88-vdW": -1.36}, {"member": "bare TiN(100)", "note": "No attack on the inhibitor was searched, since none of the usual sorts suits it and this precursor. The products of scission of its Mo–Cl bond didn't keep their bonds as DFT relaxed them."}], "agreement": {"margin": 0.1, "all methods": {"on_each_member's_sign": {"agree": 1, "disagree": 0, "too_close_to_tell": 1}, "on_each_pair's_order": {"agree": 1, "disagree": 0}}, "rev-vdW-DF2 against r²SCAN+rVV10": {"on_each_member's_sign": {"agree": 1, "disagree": 0, "too_close_to_tell": 1}, "on_each_pair's_order": {"agree": 1, "disagree": 0}, "mean_difference": 0.26, "mean_absolute_difference_as_percent_of_the_mean_size": 28.0, "mean_absolute_difference_in_changes_between_members_as_percent_of_their_mean_size": 10.0}, "optB88-vdW against r²SCAN+rVV10": {"on_each_member's_sign": {"agree": 2, "disagree": 0}, "on_each_pair's_order": {"agree": 1, "disagree": 0}, "mean_difference": 0.11, "mean_absolute_difference_as_percent_of_the_mean_size": 17.2, "mean_absolute_difference_in_changes_between_members_as_percent_of_their_mean_size": 22.9}}}, {"quantity": "the whole precursor's adsorption energy on the layer with one molecule missing, in eV", "methods_and_checks": ["Plane-wave PAW DFT on slabs in the DFT code. Learned potentials proposed the structures, r²SCAN+rVV10 converged them, and any other method is a single point on those. Energies have no zero-point terms. Each member has the fastest of its searched reactions, by transition-state theory at 250 °C and 10 Pa, so the sort can change along the series. A product can fall back until its by-product leaves, or until a further step uses it up, which is assumed to take a second. An H atom that splits off an arriving molecule on a metal is assumed not to return. The layer is one packing in a small periodic cell, on an ideal slab, and a missing molecule repeats in every cell. A real layer has a range of gaps, and boundaries and dirt, and can spread aside to make room. A co-reactant can also change it, as by hydrolysing a silane's remaining ligands. So these numbers don't say whether a real film grows. No barrier in a layer has been checked against a measurement. Forty cases on layers were searched again, from another seed and with twice the effort. In r²SCAN+rVV10, 76 bound states moved by 0.06 eV on average (5% of the binding), and three were lower by 0.2 to 0.9 eV. 126 reactions' tops moved by 0.15 eV (13% of their mean distance from the gas's level): 12 were lower by 0.2 to 1.3 eV, and 14 higher by 0.2 to 1.0. So the fastest rate at 250 °C moved over a hundredfold on 17 of 75 faces. Both searches share their potentials and their rules for sites, and can miss the same path. These are calculated steps on ideal slabs, and no forecast of whether or where a film grows, even where the methods agree. A rule that we built on such steps called 22 of 50 published cases of selective deposition rightly (44%), where always saying “no selectivity” gets 25."], "members": [{"member": "bare Mo(110)", "r²SCAN+rVV10": -5.3, "rev-vdW-DF2": -4.76, "optB88-vdW": -4.77}, {"member": "bare TiN(100)", "r²SCAN+rVV10": -4.77, "rev-vdW-DF2": -4.06, "optB88-vdW": -4.36}], "agreement": {"margin": 0.1, "all methods": {"on_each_member's_sign": {"agree": 2, "disagree": 0}, "on_each_pair's_order": {"agree": 1, "disagree": 0}}, "rev-vdW-DF2 against r²SCAN+rVV10": {"on_each_member's_sign": {"agree": 2, "disagree": 0}, "on_each_pair's_order": {"agree": 1, "disagree": 0}, "mean_difference": 0.625, "mean_absolute_difference_as_percent_of_the_mean_size": 12.4, "mean_absolute_difference_in_changes_between_members_as_percent_of_their_mean_size": 32.1}, "optB88-vdW against r²SCAN+rVV10": {"on_each_member's_sign": {"agree": 2, "disagree": 0}, "on_each_pair's_order": {"agree": 1, "disagree": 0}, "mean_difference": 0.47, "mean_absolute_difference_as_percent_of_the_mean_size": 9.3, "mean_absolute_difference_in_changes_between_members_as_percent_of_their_mean_size": 22.6}}}]}